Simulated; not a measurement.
{"reaction": "IrHF5 + BH3 → IrH2F4 + BH2F", "what": "Exchange of ligands in the gas: F on Ir changes places with H on the B of BH3.", "about": "One reaction of two uncharged molecules in the gas. The first is a precursor for atomic layer or chemical vapour deposition, a fragment of one or the product of its earlier exchanges, and the other a co-reactant, etchant, by-product or radical that it may meet. Such reactions run where doses overlap, and are only analogues of those on a surface. The reaction was listed by rule, so the same pair may react faster in another way, and its molecules may never have been made. Each is taken as a monomer, though some, such as BH3 and many of Al's, dimerise. Formulas show which atoms are joined, and no multiple bonds.", "method": {"program": "PySCF 2.15.1, in Gaussian basis sets with density fitting. Elements beyond Kr have scalar-relativistic core potentials, and lighter ones no relativity.", "search": "The learned potential OrbMol-v2 searched each molecule's shapes, conformers and spins. It sought the path from random guesses with the bonds half made, and by drawing the free molecules together, and followed each saddle down on both sides. Isomers of one complex are taken to interconvert freely.", "structures": "The lowest few forms of each molecule and the lowest path's saddles were relaxed in ωB97X-D3(BJ), in def2-TZVP with def2-SVP on C and H. So were that path's intermediates, and the reactants' complex and the deepest one where the potential binds them by over 34 kJ/mol, in one whole spin. That functional also gave the harmonic vibrations (by finite differences), the dipoles, the Mayer bond orders and the Hirshfeld charges, whose free atoms are spherical, spin-restricted Hartree–Fock ones.", "energies": "Single points on those structures in def2-TZVPD, with no counterpoise correction. ωB97M-V is the main method, and each molecule has the spin that is lowest in it. Open shells are unrestricted, and so is a singlet saddle, pair's complex or molecule with a partly filled d shell, where ωB97X-D3(BJ) finds that lower. Those states were tested for stability only in that functional, from which the others start. The d⁰ molecules of Cr, Ru and Os were tested too, unless a doubt says otherwise, but are taken as open shells only where all four functionals prefer that by 8 kJ/mol or more, since exact exchange favours it. Other singlet molecules are restricted and untested. r²SCAN has no exact exchange, and usually puts barriers too low. Spin–orbit coupling is left out, but for the levels of free O, OH and halogen atoms, which are from separate first-order PBE0 runs in our DFT code.", "CCSD(T)": "On restricted Hartree–Fock orbitals with a frozen core, in def2-TZVPP, plus MP2's change on going to def2-QZVPP. It isn't extrapolated to a complete basis. Transition metals' outer s and p shells, and the d shells of Ga to Br and In to I, are correlated in these valence bases with no counterpoise correction, which overbinds their saddles and complexes (by up to 26 kJ/mol, or 39%, in a few tests in MP2).", "thermal_terms": "Ideal gases at 1 bar, of rigid rotors with unscaled harmonic vibrations, each in one conformer. The entropy of modes under about 100 cm⁻¹ is damped by Grimme's formula. All the methods share these terms."}, "known_errors": ["Against measurements on small molecules, ωB97M-V missed three of our five marks. Its reaction enthalpies are off by 7 kJ/mol on average (8%) in 27 cases with no transition metal, which passed, and by 20 (24%) in 14 with one, which missed. Its 16 rates of abstraction are off threefold on average, which passed. Its 12 other rates are off twentyfold, and their changes between like cases by 106%, which missed. The worst are its only two of transition metals: Ti(NMe2)4 with NH3 is ten million times too slow, for no known reason, and Fe(CO)4 with H2, which changes spin, 20,000 times too fast. Its 20 activation energies are off by 7 kJ/mol (42%), which missed. In that order CCSD(T), which lacks that Ti case, is off by 6%, 16%, elevenfold, eightfold and 21%. Four more cases have no calculated rate. Nearly all the rates are of silanes and germanes, and none is of Mo, W, Ru, Rh or Ir, nor of an exchange between centres, a silylation, an addition to an oxo or a transfer of O.", "In 47 random cases with a rate, most of them small, a separate search from other random starts gave one over ten times higher in 1 (2%), by 300,000 times, and over ten times lower in 2.", "DFT refines only the potential's lowest saddle for a stage, unless that fails. "], "molecules": {"IrHF5": {"spin": "quartet", "reacting_bonds": ["Ir–F 1.91 Å, order 0.77"], "charges_e": ["Ir +0.77"], "dipole_D": 2.1, "symmetry_number": 4}, "BH3": {"spin": "singlet", "reacting_bonds": ["B–H 1.20 Å, order 0.98"], "charges_e": ["B +0.18"], "dipole_D": 0.0, "symmetry_number": 6}, "IrH2F4": {"spin": "doublet", "reacting_bonds": ["Ir–H 1.54 Å, order 0.81"], "charges_e": ["Ir +0.66"], "dipole_D": 2.04, "symmetry_number": 2}, "BH2F": {"spin": "singlet", "reacting_bonds": ["B–F 1.32 Å, order 1.21"], "charges_e": ["B +0.26"], "dipole_D": 0.79, "symmetry_number": 2}}, "reaction_enthalpy_at_298_K_kJ_mol": {"ωB97M-V": -307.6, "PW6B95-D3(BJ)": -291.3, "PBE0-D3(BJ)": -278.8, "r²SCAN-D4": -227.4, "CCSD(T)": -310.1, "range": "82.7 kJ/mol, 29% of their mean size", "signs": "agree"}, "of_which_zero_point_kJ_mol": 4.7, "reaction_entropy_at_298_K_J_mol_K": 16.6, "ωB97M-V_reaction_free_energy_at_1_bar_kJ_mol": {"100 °C": -314.1, "200 °C": -316.0, "300 °C": -318.0, "400 °C": -319.9}, "paths": [{"whole_spin": "doublet", "tries": 216, "path": "The lowest found, which DFT didn't confirm whole, so it has no rate. A lower one may exist.", "stages": [{"no_saddle_in_DFT": "The potential has one between the reactants' complex and the products' complex. DFT converged no saddle from it.", "electronic_energy_of_the_potentials_saddle_over_the_free_reactants_kJ_mol": {"ωB97M-V": 24.2, "PW6B95-D3(BJ)": 29.4, "PBE0-D3(BJ)": 41.2, "r²SCAN-D4": 50.5, "range": "26.3 kJ/mol, 72% of their mean size", "signs": "agree"}}]}, {"whole_spin": "quartet", "tries": 240, "path": "None was found, which doesn't show that the reaction is slow.", "lowest_complexes_found": [{"what": "an intermediate that of the reacting bonds has only the old B–H and the new B–F", "enthalpy_over_the_free_reactants_at_298_K_kJ_mol": {"ωB97M-V": -196.5, "PW6B95-D3(BJ)": -184.0, "PBE0-D3(BJ)": -180.9, "r²SCAN-D4": -141.6, "range": "54.9 kJ/mol, 31% of their mean size", "signs": "agree"}, "entropy_at_298_K_J_mol_K": -110.9, "parting": ["Ir–F 2.37 Å, order 0.08", "B–H 1.29 Å, order 0.66"], "forming": ["Ir–H 3.41 Å, order 0.00", "B–F 1.38 Å, order 0.91"], "charge_on_the_first_reactants_atoms_e": -0.22, "spin_on_them": 2.09}, {"what": "the reactants' complex", "enthalpy_over_the_free_reactants_at_298_K_kJ_mol": {"ωB97M-V": -127.4, "PW6B95-D3(BJ)": -121.8, "PBE0-D3(BJ)": -122.0, "r²SCAN-D4": -89.7, "range": "37.7 kJ/mol, 33% of their mean size", "signs": "agree"}, "entropy_at_298_K_J_mol_K": -138.7, "parting": ["Ir–F 2.03 Å, order 0.41", "B–H 1.53 Å, order 0.50"], "forming": ["Ir–H 2.61 Å, order 0.00", "B–F 1.53 Å, order 0.60"], "other_bonds_between_the_two": ["F–H 1.20 Å, order 0.44"], "charge_on_the_first_reactants_atoms_e": -0.01, "spin_on_them": 2.27}]}], "doubts": ["An open 5d shell has strong spin–orbit coupling, which is left out, and can move these energies by tens of kJ/mol.", "Some of these results are doubtful; see the notes after them."], "notes_on_the_results": {"doubts": ["In ωB97X-D3(BJ) IrH2F4 has a quartet form at least 32 kJ/mol lower, in which a new H–H bond has formed and a ligand has left the Ir, so it may not last."]}, "run_times": ["search over shapes, conformers and spins, with the learned potential OrbMol-v2, 4 runs (4 to 7 atoms): 12 to 36 s each on 4 vCPUs (AMD EPYC, Intel Xeon).", "ωB97X-D3(BJ) relaxations and vibrations, and single points in four functionals, in PySCF, 2 runs (7 atoms): 4,571 to 5,098 s each on 16 vCPUs (AMD EPYC, Intel Xeon).", "ωB97X-D3(BJ) relaxations and vibrations, and single points in four functionals, in PySCF, 2 runs (4 atoms): 14 to 30 s each on 4 vCPUs (AMD EPYC).", "search for a reaction's path, with the learned potential OrbMol-v2, 4 runs (11 atoms): 168 to 425 s each on 16 vCPUs (AMD EPYC, Intel Xeon).", "ωB97X-D3(BJ) saddle search and vibrations, and single points in four functionals, in PySCF (11 atoms): 6,145 s on 8 vCPUs (Intel Xeon).", "ωB97X-D3(BJ) relaxation of a complex, its vibrations, and single points in four functionals, in PySCF, 2 runs (11 atoms): 1,677 to 2,577 s each on 8 vCPUs (Intel Xeon).", "CCSD(T) in a triple-zeta basis, and MP2 in that and a quadruple-zeta one, in PySCF, 2 runs (7 atoms): 3,116 to 3,428 s each on 16 vCPUs (AMD EPYC).", "CCSD(T) in a triple-zeta basis, and MP2 in that and a quadruple-zeta one, in PySCF, 2 runs (4 atoms): 5 to 11 s each on 4 vCPUs (AMD EPYC)."]}